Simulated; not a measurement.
{"subject": "Segregation of F to the Σ5 (310)[001] symmetric tilt boundary of Au (fcc)", "series": ["Guests at the Σ5 (310)[001] symmetric tilt boundary of Au (fcc), in which the guest changes", "F at the grain boundaries of Au (fcc), in which the boundary changes", "F at the Σ5 (310)[001] symmetric tilt boundary of fcc metals, in which the host changes"], "method": "Plane-wave PAW r²SCAN, at a cutoff of 570 eV, with no spin–orbit coupling, zero-point energy or entropy. The periodic cell has 74 sites and one guest for every 0.54 nm² of the boundary, 7.7 Å from its images. Its size is fixed, and its second boundary, whose atoms are held, is 12.4 Å away. The learned potential PET-MAD proposed forms at the boundary from 98 starts. r²SCAN relaxed 9 of those forms, mostly the likeliest to be lowest. The perfect crystal, in a cell of 108 sites, was searched likewise. The starts had the guest both on sites and in holes, and an atom that it replaces goes to the perfect crystal. The boundary has more symmetry than the whole cell, so some of the forms that were relaxed may be near copies. Only the lowest of any that match is listed. A guest beside a vacancy wasn't tried, and a large one may lie lower there. Relaxations ran to 0.015 eV/Å, looser than the program's default, on 6 k-points with a Gaussian smearing of 0.25 eV. Each energy is a single point on 43 k-points, at a smearing of 0.15 eV, with a search for lower electronic states, extrapolated to no smearing. In those the program solves a few k-points and interpolates to the rest, which isn't its default, and the search's trials take a coarser mesh. The other cells' meshes are about as dense. The other methods are such single points on r²SCAN's lowest structures, scaled to their own volume of Au: PBEsol (510 eV, lengths × 0.9893) and RPBE (510 eV, lengths × 1.0183). Neighbours are an element's atoms up to 1.25 times as far as its nearest. A segregation energy is a form's energy less that of the guest's lowest form in the perfect crystal, so a negative one means that the boundary binds it. Whether the guest would dissolve or precipitate isn't tested.", "known_errors": "In our tests on 14 cases in metals, twice the area moved the lowest segregation energy by 0.04 eV on average (6% of the mean size, and at most 0.20 eV), and the change in the work of separation by 0.05 eV on average (5% of the mean size, and at most 0.39 eV). Harder searches on other potentials found a form over 0.05 eV lower, in the bulk or at the boundary, in none of 40 random cases, and on the faces in 1 of 40.", "lab_check": "This sort missed its lab check, of segregation energies in metals. Differences between guests' enthalpies in one metal were off by 0.43 eV, or 139% of their measured size. The median of three of our higher-energy boundaries stood for a polycrystal. Ours is the lowest site's energy at 0 K, while a measurement is made hot, and averages over many sites.", "clean_boundary": {"method": "r²SCAN", "crystal": "fcc", "sigma": 5, "disorientation_deg": 36.87, "energy_J_m2": 0.393, "excess_volume_A": 0.33, "work_of_separation_J_m2": 1.78, "roomiest_hole_radius_A": 2.22, "roomiest_hole_radius_in_the_bulk_A": 2.06, "repeat_in_coincidence_cells": 2, "found_by": "A search of 6,749 trials on interatomic potentials, ranked by the learned PET-MAD, varied the grains' slide, the boundary's number of atoms and its repeat, at the crystal's composition. r²SCAN relaxed the lowest candidates, and this is the lowest of those that ended soundly, or the simplest that ties with it. Another form lies within 3% of its energy."}, "in_the_perfect_crystal": [{"form": "in place of Au", "r²SCAN": {"site_without_the_guest": {"neighbours": "12 Au at a mean 2.92 Å", "Voronoi_volume_A3": 17.5}, "guest_to_neighbours_A": {"Au": [2.88, 2.88, 2.88, 2.88, 2.88, 2.88, 2.88, 2.88, 2.88, 2.88, 2.88, 2.89]}, "guest_Voronoi_volume_A3": 16.9, "largest_move_of_the_host_A": 0.04, "guest_Bader_charge_e": -0.7}}, {"form": "interstitial", "r²SCAN": {"nearest_site_of_the_clean_cell_A": 1.78, "guest_to_neighbours_A": {"Au": [2.25, 2.25, 2.25, 2.25]}, "guest_Voronoi_volume_A3": 15.1, "largest_move_of_the_host_A": 0.47, "guest_Bader_charge_e": -0.68, "above_the_lowest_eV": 0.92}}], "at_the_boundary": [{"form": "in place of Au, on the plane", "r²SCAN": {"site_without_the_guest": {"neighbours": "10 Au at a mean 2.85 Å", "Voronoi_volume_A3": 17.9}, "guest_off_that_site_A": 0.61, "guest_to_neighbours_A": {"Au": [2.24, 2.55, 2.56, 2.71]}, "guest_Voronoi_volume_A3": 17.0, "largest_move_of_the_host_A": 0.38, "guest_Bader_charge_e": -0.69, "segregation_energy_eV": -0.25}}, {"form": "in place of Au, 2.4 Å from the plane", "r²SCAN": {"site_without_the_guest": {"neighbours": "11 Au at a mean 2.91 Å", "Voronoi_volume_A3": 18.2}, "guest_off_that_site_A": 1.21, "guest_to_neighbours_A": {"Au": [2.4, 2.51, 2.52, 2.74, 2.75, 2.78]}, "guest_Voronoi_volume_A3": 17.2, "largest_move_of_the_host_A": 1.11, "guest_Bader_charge_e": -0.69, "segregation_energy_eV": -0.21}}, {"form": "in place of Au, 0.4 Å from the plane", "r²SCAN": {"site_without_the_guest": {"neighbours": "10 Au at a mean 2.88 Å", "Voronoi_volume_A3": 18.1}, "guest_off_that_site_A": 1.21, "guest_to_neighbours_A": {"Au": [2.41, 2.42, 2.55, 2.58, 3.01]}, "guest_Voronoi_volume_A3": 18.6, "largest_move_of_the_host_A": 0.82, "guest_Bader_charge_e": -0.69, "segregation_energy_eV": -0.19}}, {"form": "in place of Au, 1.3 Å from the plane", "r²SCAN": {"site_without_the_guest": {"neighbours": "10 Au at a mean 2.87 Å", "Voronoi_volume_A3": 18.7}, "guest_off_that_site_A": 0.53, "guest_to_neighbours_A": {"Au": [2.22, 2.76, 2.76]}, "guest_Voronoi_volume_A3": 18.9, "largest_move_of_the_host_A": 0.51, "guest_Bader_charge_e": -0.68, "segregation_energy_eV": -0.17}}, {"form": "in place of Au, 1.9 Å from the plane", "r²SCAN": {"site_without_the_guest": {"neighbours": "11 Au at a mean 2.94 Å", "Voronoi_volume_A3": 18.9}, "guest_off_that_site_A": 0.4, "guest_to_neighbours_A": {"Au": [2.22]}, "guest_Voronoi_volume_A3": 18.9, "largest_move_of_the_host_A": 1.17, "guest_Bader_charge_e": -0.68, "segregation_energy_eV": -0.16}}, {"form": "in place of Au, 0.8 Å from the plane (the roomiest site)", "r²SCAN": {"site_without_the_guest": {"neighbours": "10 Au at a mean 2.99 Å", "Voronoi_volume_A3": 20.1}, "guest_off_that_site_A": 0.64, "guest_to_neighbours_A": {"Au": [2.27, 2.51, 2.67]}, "guest_Voronoi_volume_A3": 18.0, "largest_move_of_the_host_A": 1.42, "guest_Bader_charge_e": -0.69, "segregation_energy_eV": -0.13}}, {"form": "in place of Au, 2.9 Å from the plane (the tightest site)", "r²SCAN": {"site_without_the_guest": {"neighbours": "10 Au at a mean 2.82 Å", "Voronoi_volume_A3": 17.2}, "guest_to_neighbours_A": {"Au": [2.48, 2.49, 2.73, 2.8, 2.82, 2.84, 2.87, 2.9, 2.95, 2.95]}, "guest_Voronoi_volume_A3": 16.1, "largest_move_of_the_host_A": 0.18, "guest_Bader_charge_e": -0.69, "segregation_energy_eV": -0.12}}], "lowest_form": {"segregation_energy_eV": {"r²SCAN": -0.25, "PBEsol": -0.38, "RPBE": -0.25}, "agreement": "The methods agree on the sign. In r²SCAN, PBEsol and RPBE the boundary binds the guest. They span 0.13 eV, or 34% of the largest."}, "cohesion": {"method": "The cell is parted at the weakest cut that was found for the clean boundary (others may be as weak) by 13 Å of vacuum, with a dipole correction, and relaxed. The change in the work of separation is the guest's energy on the faces less that in its lowest form at the boundary (Rice and Wang's measure), so a positive one strengthens it and a negative one embrittles it. This is ideal brittle parting, with no plasticity, and it matters only as far as the guest gathers there. r²SCAN relaxed 4 of the potential's forms on the faces. Some places that would also draw an added Au atom out of the perfect crystal aren't counted for an added guest.", "lab_check": "This sort passed its lab check, of the sign of a guest's effect on cohesion in metals. Most of those measurements are loose, and the size of the change is unchecked.", "with_the_guest_in_its_lowest_form_on_or_just_under_either_face": {"form": "0.6 Å beyond the outermost plane of a face, with one Au site left empty 2.7 Å away", "r²SCAN": {"site_without_the_guest": {"neighbours": "6 Au at a mean 2.79 Å"}, "guest_off_that_site_A": 2.72, "guest_to_neighbours_A": {"Au": [2.32, 2.34, 2.36]}, "largest_move_of_the_host_A": 1.17, "guest_Bader_charge_e": -0.66, "change_in_work_function_eV": 0.61, "segregation_energy_eV": -1.15}, "change_in_work_of_separation_eV_per_guest": {"r²SCAN": -0.9, "PBEsol": -0.91, "RPBE": -0.91}, "at_this_coverage": {"r²SCAN": {"J_m2": -0.27, "percent_of_the_clean_work": -15.1}}, "agreement": "The methods agree on the sign. In r²SCAN, PBEsol and RPBE it lowers the work of separation of the boundary. They span 0.01 eV, or 1% of the largest."}, "with_the_guest_left_where_that_cut_finds_it": {"form": "1.0 Å beyond the outermost plane of a face, with one Au site left empty 2.1 Å away", "r²SCAN": {"site_without_the_guest": {"neighbours": "8 Au at a mean 2.87 Å"}, "guest_off_that_site_A": 2.13, "guest_to_neighbours_A": {"Au": [2.29, 2.3, 2.41]}, "largest_move_of_the_host_A": 0.97, "guest_Bader_charge_e": -0.65, "change_in_work_function_eV": 0.38, "segregation_energy_eV": -0.48}, "change_in_work_of_separation_eV_per_guest": {"r²SCAN": -0.23, "PBEsol": -0.34, "RPBE": -0.49}, "at_this_coverage": {"r²SCAN": {"J_m2": -0.07, "percent_of_the_clean_work": -3.8}}, "agreement": "The methods agree on the sign. In r²SCAN, PBEsol and RPBE it lowers the work of this parting, which isn't the easiest. They span 0.26 eV, or 53% of the largest."}}, "structure": {"about": "The lowest form at the boundary, relaxed in r²SCAN, in Å, from the guest outwards. The boundary is normal to z.", "cell": [[4.124, 6.521, 0.0], [-4.124, 6.521, 0.0], [0.0, 0.0, 24.782]], "atoms": "F 0.00 0.00 0.00; Au -0.03 -1.88 1.21; Au 2.26 0.76 -0.89; Au -2.27 0.77 -0.89; Au -0.01 0.04 -2.71; Au 2.19 0.18 1.80; Au -2.21 0.18 1.81; Au -0.01 2.65 -1.50; Au -0.03 2.10 2.42; Au 2.06 -1.86 -1.94; Au -2.08 -1.86 -1.93; Au 1.79 3.11 0.55; Au -1.82 3.13 0.54; Au -0.02 -0.46 3.72; Au -0.01 -3.61 -1.19; Au 2.09 -2.38 3.12; Au 2.07 2.05 -3.37; Au -2.13 -2.39 3.13; Au -2.09 2.06 -3.38; Au -0.02 -2.54 -3.93; Au -0.01 -4.35 2.35; Au 4.12 0.00 -2.80; Au 2.04 1.50 4.36; Au -2.08 1.49 4.39; Au 2.04 -0.60 -4.64; Au -2.06 -0.60 -4.65; Au 0.00 5.33 0.14; Au -0.01 1.37 -5.34; Au -0.01 3.96 -4.08; Au -0.01 -3.09 5.06; Au -0.03 3.44 5.05; Au 2.04 -1.12 5.72; Au -2.07 -1.14 5.72; Au -0.01 0.81 6.37; Au -0.01 -1.25 -6.61; Au -2.05 -3.19 -5.98; Au 2.03 -3.19 -5.99; Au -0.01 6.07 3.77; Au -0.01 -5.13 -5.33; Au 2.05 0.72 -7.27; Au -2.07 0.71 -7.27; Au 2.03 2.72 6.96; Au -2.07 2.76 7.04; Au 0.04 -1.80 7.67; Au 0.00 2.67 -7.96; Au -0.02 5.28 -6.63; Au -2.09 0.18 8.27; Au -0.03 -5.69 6.39; Au 2.04 0.14 8.42; Au -0.03 -3.85 -7.98; Au -0.09 4.72 7.67; Au 2.04 -1.90 -8.59; Au -2.08 -1.89 -8.61; Au -0.04 0.05 -9.20; Au 0.01 2.07 9.07; Au -2.08 -2.41 9.39; Au -0.05 -4.45 9.08; Au 2.04 -2.51 9.74; Au -2.08 1.98 -9.87; Au -0.04 -0.63 10.39; Au 2.04 2.04 -10.02; Au -0.12 -2.47 -10.54; Au -2.08 1.27 10.87; Au 0.00 -6.47 -9.20; Au 0.07 4.04 -10.54; Au 2.04 -0.54 -11.15; Au 2.04 1.01 11.18; Au -0.18 1.09 -11.81; Au 0.00 5.89 10.39; Au -0.58 -3.11 11.57; Au 0.52 3.40 11.56; Au -2.09 -0.99 -12.03; Au 2.04 -3.03 -12.26; Au 0.14 -5.43 -11.81"}, "run_times": ["relaxations with the learned potential PET-MAD, which propose the guest's sites, 4 runs (74 to 108 atoms): 119 to 351 s each on 16 vCPUs (AMD EPYC, Intel Xeon).", "r²SCAN relaxation, 25 runs (74 to 108 atoms): 107 to 1,008 s each on 8 vCPUs (AMD EPYC, AMD EPYC 9755, Intel Xeon 6975P-C).", "r²SCAN relaxation, 2 runs (108 to 109 atoms): 167 to 226 s each on 16 vCPUs (AMD EPYC, AMD EPYC 9755).", "r²SCAN relaxation (108 atoms): 11 s on one H100.", "r²SCAN single point, with a search for lower electronic states, in the DFT code (108 atoms): 46 s on one H200.", "r²SCAN single point, with a search for lower electronic states, in the DFT code, 3 runs (74 to 109 atoms): 207 to 424 s each on 16 vCPUs (AMD EPYC, AMD EPYC 9755).", "PBEsol stresses of the perfect crystal, for its lattice, in the DFT code (1 atoms): 5 s on 16 vCPUs (AMD EPYC).", "PBEsol single point, with a search for lower electronic states, in the DFT code, 2 runs (108 atoms): 25 to 26 s each on one H100.", "RPBE stresses of the perfect crystal, for its lattice, in the DFT code (1 atoms): 8 s on 16 vCPUs (AMD EPYC).", "RPBE single point, with a search for lower electronic states, in the DFT code, 2 runs (108 atoms): 15 to 16 s each on one H100.", "r²SCAN single point, with a search for lower electronic states, in the DFT code, 8 runs (74 atoms): 589 to 1,263 s each on 8 vCPUs (AMD EPYC, AMD EPYC 9755, Intel Xeon 6975P-C).", "PBEsol single point, with a search for lower electronic states, in the DFT code, 5 runs (74 atoms): 643 to 886 s each on 8 vCPUs (AMD EPYC, AMD EPYC 9755, Intel Xeon Platinum 8488C).", "RPBE single point, with a search for lower electronic states, in the DFT code, 5 runs (74 atoms): 564 to 1,055 s each on 8 vCPUs (AMD EPYC, AMD EPYC 9755).", "r²SCAN single point, with a search for lower electronic states, in the DFT code, 3 runs (74 to 75 atoms): 36 to 43 s each on one H100."]}